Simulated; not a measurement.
{"formula": "Y6PdTe5", "space_group": "C2/m", "property": "Bader charges", "method": {"name": "r²SCAN+rVV10, with Bader's analysis of the density", "program": "our DFT code", "known_error": "In our tests on over 100 crystals, our DFT code's and VASP's mean charges of an element differed by 0.01 e in the median, and by about 0.3 e at most, in perchlorates, where our DFT code's match a calculation with all the electrons."}, "notes": ["A Bader charge is not an oxidation state: in a salt it's usually smaller, and in an alloy it also counts how the atoms share the space.", "Our own script averages the atoms' charges, and gives any maximum of the density on a bond between two like atoms of a non-metal or metalloid to those atoms.", "Electrons between the atoms, as in an electride, count as an atom's unless the density has a maximum there.", "The values leave out spin–orbit coupling."], "values": {"mean_charges_e": {"Y": 1.68, "Pd": -2.7, "Te": -1.48}, "mean_basin_volumes_Å3": {"Pd": 37.5, "Y": 17.0, "Te": 40.9}}, "structure": {"cell": {"a": 7.517, "b": 12.996, "c": 7.482, "beta": 109.63}, "sites": [["Pd", "2a", 0, 0, 0], ["Y", "4i", 0.224, 0, 0.7608], ["Y", "8j", 0.2256, 0.1518, 0.2271], ["Te", "2d", 0, 0.5, 0.5], ["Te", "4g", 0, 0.3359, 0], ["Te", "4h", 0, 0.1801, 0.5]], "relaxed_in": "r²SCAN+rVV10", "starting_structure": "a guess, made by putting other elements into a known structure and scaling its cell"}, "ground_state": {"method": "r²SCAN+rVV10", "program": "our DFT code", "energy_above_hull_meV_per_atom": 0, "magnetic_order": "none"}, "run_times": {"this_property": ["Our DFT code, r²SCAN+rVV10 single point with Bader charges (12 atoms, 288 k-points): 25 s on 16 vCPUs (AMD EPYC)."]}}